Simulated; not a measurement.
{"formula": "CsIn(CO3)2", "space_group": "R-3", "property": "effective masses", "method": {"name": "r²SCAN without spin–orbit coupling or phonons, as the bare bands' conductivity masses, averaged over each edge's carriers at 300 K", "program": "The DFT code and BoltzTraP2 26.3.1", "known_error": "We have no test on bands as narrow as its holes', whose masses depend strongly on the functional, and whose real carriers often hop as small polarons, while in our tests the electrons' masses of 12 semiconductors were 8% off HSE06's."}, "notes": ["A carrier's mass is the harmonic mean over directions.", "The distance to the next band is the least at one k-point, among the states within 0.1 eV of the edge.", "Coordinates of k are in the reciprocal axes of the conventional cell.", "The remaining notes are on the crystal's structure and ground state.", "The gap in r²SCAN is typically 20 to 30% too narrow, by our tests."], "values": {"electron_mass_mₑ": 0.89, "electron_masses_by_direction_mₑ": {"in the ab plane": 0.62, "along c": 6.9}, "electron_density_of_states_mass_mₑ": 1.2, "effective_density_of_conduction_states_at_300_K_per_cm3": 3.4e+19, "conduction_bottom_at": "Γ", "distance_to_the_next_conduction_band_eV": 1.02, "hole_mass_mₑ": 6.7, "hole_masses_by_direction_mₑ": {"in the ab plane": 4.7, "along c": 50}, "hole_density_of_states_mass_mₑ": 15, "effective_density_of_valence_states_at_300_K_per_cm3": 1.5e+21, "valence_top_at": "zone-boundary point k = (0.5, 0, 0.5)", "distance_to_the_next_valence_band_eV": 0.01}, "structure": {"cell": {"a": 4.999, "c": 21.054}, "sites": [["Cs", "3a", 0, 0, 0], ["In", "3b", 0, 0, 0.5], ["C", "6c", 0, 0, 0.2234], ["O", "18f", 0.0391, 0.2744, 0.2253]], "relaxed_in": "r²SCAN", "starting_structure": "a guess, made by putting other elements into another crystal's structure, and relaxing or resizing it with learned potentials"}, "ground_state": {"method": "r²SCAN", "program": "dft", "energy_above_hull_meV_per_atom": 0, "magnetic_order": "none"}, "run_times": {"this_property": ["r²SCAN single point with band energies (10 atoms, 81 k-points, bands at 58 k-points): 8 s on 4 vCPUs (Intel Xeon).", "r²SCAN single point with band energies, 4 runs (10 atoms, 81 k-points): from 13 s to 16 s (both of those: bands at 320 k-points) on 16 vCPUs (Intel Xeon), summing to 59 s.", "BoltzTraP2, band interpolation and Boltzmann transport (10 atoms, 3 bands, 577 irreducible k-points): 5 s on 4 vCPUs (AMD EPYC).", "Together these used 17 vCPU-minutes."]}}